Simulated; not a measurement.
{"material": "Fm-3m ErSb(100) on Fm-3m LiI(100)", "family": "metals on semiconductors and insulators", "design": {"substrate": "LiI", "film": "ErSb", "fit": 1}, "method": "One abrupt interface between two stoichiometric slabs in vacuum, at 0 K, with the film strained to the substrate. Indices are on the axes of each space group's standard setting. Each crystal was relaxed beforehand in r²SCAN+rVV10 in VASP. The learned potential PET-MAD ranked its faces and endings, and with D3 chose the arrangement, and but for magnetic metals and some other magnets set the film's thinning and inner displacements and each slab's far face, which DFT holds as they are. r²SCAN+rVV10 in our DFT code (PAW, 480 eV, dipole correction) relaxed up to 6 Å on each side of the interface, and the same atoms of each slab alone, for up to three pairs of endings. The values are those of the pair with the highest work of separation less the cost of its two cuts, which is the potential's less what the bare slabs gain in DFT. Band edges are those of the unstrained bulk crystals in HSE06, plus any spin–orbit shift from r²SCAN in VASP, lined up by the atoms' potentials in each slab's middle, and followed to the interface along any field there.", "check_against_measurements": {"summary": "The barriers were compared with published measurements on 249 pairs, whatever face was measured and with a pair's two barriers related by its measured gap, and were 0.45 eV off for electrons and 0.53 for holes (root mean square), with the largest misses on wide gaps. Their differences between two substrates under one metal beat predicting none, though for electrons only narrowly without the gaps of over 5 eV, but those between two metals on one substrate didn't: they were 0.44 eV off against 0.38, though 70% of those measured at 0.2 eV or more had the right sign. The works were compared with those of 62 pairs, mostly from liquid drops on ceramics or glass and then raised by 28% (the median by which the solid metals' calculated surface energies exceed their liquids' measured surface tensions), and were 0.76 J/m² too high on average, most of all on nitrides, SiC and diamond, and their differences were worse than predicting none (1.04 against 0.54 J/m²). The dipole is unchecked. Where two metals' barriers were calculated to differ by 0.65 eV or more, the measured difference was typically a third of that, so a ranking of metals is the calculation's, and may not hold in real contacts. The 25 electron barriers that were calculated at 0.6 eV or less, with 1.5 eV or more for holes, were 0.5 eV too low on average. About a fifth of the library was added after this comparison: most of its magnets, ordered alloys and semimetals, every crystal of over 24 atoms, and those with Pr, Nd or a noble gas. Eleven electron barriers with those metals, seven of them Cr's, were then 0.77 eV off, or 0.43 without Cr on BN, which was 2.2 eV too low. Three more were stopped unfinished.", "properties": {"electron barrier": {"bar": "missed, with an error in a change of substrate of 0.63 eV, against a bar of 0.40 and 1.31 for predicting no change", "least_change_taken_as_resolved": "0.65 eV"}, "hole barrier": {"bar": "missed, with an error in a change of substrate of 0.80 eV, against a bar of 0.40 and 1.71 for predicting no change", "least_change_taken_as_resolved": "0.8 eV"}}, "failed": {"a barrier's change between two metals on one substrate": "an error of 0.44 eV, against a bar of 0.40 and 0.38 for predicting no change", "work of separation": "an error in a change of 1.04 J/m², against a bar of 0.45 and 0.54 for predicting no change"}}, "known_limit": "Against measurements of liquid metals on crystals with a gap, this method's works of separation did worse than predicting no change. They are those of ideal, clean faces, and can be many times the measured ones, above all on diamond, SiC and nitrides. Where our DFT code holds a lanthanide's 4f shell in the core, it uses pslibrary's PAW files with an added f projector. That projector was set by agreement with VASP, so a repeat in VASP isn't wholly independent. Our DFT code often warns that a k-mesh, which is shifted off Γ, lacks the crystal's symmetry. For 107 bulk crystals with that warning, the HSE06 gaps were within 0.1 eV of VASP's. Its effect on the slabs is untested.", "warnings": ["The 4f electrons of Er are held in the core, as for a trivalent atom, by pslibrary's PAW files with an added f projector that was set by agreement with VASP.", "Nothing tests how far the two crystals would react in time, or whether this interface could be grown. Other faces, endings or oxygen contents can give very different values."], "caution": "Some of these results are doubtful; see the notes after them.", "substrate": {"formula": "LiI", "space_group": "Fm-3m", "lattice_lengths_A": [5.97, 5.97, 5.97], "face": "(100)", "cells_in_the_ending": 1, "outer_planes_before_relaxing": "LiI, LiI at 3.0 Å", "on_the_relaxed_bare_face": "each element's outermost atom lies at a depth of 0.0 Å for I and 0.3 Å for Li", "hse06_gap_eV": 4.96, "r2scan_rvv10_gap_without_spin_orbit_coupling_eV": 4.96, "spin_orbit_coupling_included": true, "bare_ionisation_energy_eV": 6.13, "bare_electron_affinity_eV": 1.16}, "film": {"formula": "ErSb", "space_group": "Fm-3m", "lattice_lengths_A": [6.12, 6.12, 6.12], "face": "(100)", "cells_in_the_ending": 1, "outer_planes_before_relaxing": "ErSb, ErSb at 3.1 Å", "on_the_relaxed_bare_face": "each element's outermost atom lies at a depth of 0.0 Å for Sb and 0.3 Å for Er", "note": "The lattice lengths are the unstrained crystal's, and the bare levels the strained film's.", "bare_work_function_eV": 4.14}, "fit": "1 cell of ErSb(100) on 1 of LiI(100), with [01-1] along [011], in 17.8 Å² and 22 atoms; the film is strained by −2.4% and −2.4% in the plane and +0.6% along its normal", "values": {"electron_barrier_eV": 2.24, "hole_barrier_eV": 2.73, "work_of_separation_J_per_m2": 0.72, "shortest_distance_across_A": 2.89, "interface_dipole_eV": 0.74}, "standard_errors": {}, "definitions": {"electron_barrier_eV": "The substrate's conduction edge less the Fermi level.", "hole_barrier_eV": "The Fermi level less the substrate's valence edge.", "work_of_separation_J_per_m2": "The energy to part the interface into two relaxed slabs, with the film still strained.", "shortest_distance_across_A": "The shortest distance between an atom of the substrate and one of the film.", "interface_dipole_eV": "How far joining raises the film's levels against the substrate's, from where a common vacuum level puts them."}, "search": ["the learned potential PET-MAD, with D3's dispersion, relaxed 32 placings, and has a work of separation of 0.79 J/m² for this one", "LiI ends, before relaxing and in one cell of its face, in LiI, LiI at 3.0 Å", "ErSb ends, before relaxing and in one cell of its face, in ErSb, ErSb at 3.1 Å", "the potential has no spin, and was given Y in place of Er"], "other_endings": [], "bonding": "shortest distance across 2.89 Å (Sb–Li, the film's atom first); contacts within 1.17 times their covalent radii and 0.7 Å of both atoms' shortest: Sb–Li 5.6 per nm² at 2.89 Å, Er–I 5.6 per nm² at 3.18 Å", "structure": {"cell_A": [[4.222, 0.0, 0.0], [0.0, 4.222, 0.0], [0.0, 0.0, 44.8]], "symbols": "Li I Li I Li I Li I Li I Li I Li I Er Sb Er Sb Er Sb Er Sb", "substrate_atoms": 14, "positions_from_the_learned_potential_A": [[0.01, 0.0, 7.47], [2.12, 2.11, 7.2], [2.12, 2.12, 10.13], [0.0, 4.22, 10.26], [0.0, 4.22, 13.18], [2.11, 2.11, 13.18], [2.11, 2.11, 16.17], [0.0, 0.0, 16.17], [0.0, 4.22, 19.15], [2.11, 2.11, 19.15], [2.08, 2.14, 21.96], [4.21, 0.0, 22.16], [0.0, 0.01, 25.12], [2.11, 2.11, 25.03], [4.22, 0.01, 37.29], [2.11, 2.12, 37.6], [2.11, 2.11, 34.38], [4.22, 0.0, 34.28], [0.0, 0.0, 31.18], [2.11, 2.11, 31.28], [2.1, 2.12, 28.2], [4.21, 0.01, 28.08]], "relaxed_positions_A": [[0.01, 0.0, 7.47], [2.12, 2.11, 7.2], [2.12, 2.12, 10.13], [0.0, 4.22, 10.26], [0.0, 4.22, 13.18], [2.11, 2.11, 13.18], [2.11, 2.11, 16.17], [0.0, 0.0, 16.17], [0.0, 4.22, 19.15], [2.11, 2.11, 19.15], [2.1, 2.12, 22.05], [4.21, 0.01, 22.13], [0.0, 0.0, 25.24], [2.11, 2.11, 25.07], [4.22, 0.0, 37.3], [2.11, 2.11, 37.61], [2.11, 2.11, 34.39], [4.22, 0.0, 34.3], [0.0, -0.0, 31.22], [2.11, 2.11, 31.3], [2.11, 2.11, 28.25], [4.22, 0.0, 28.13]], "largest_force_eV_per_A": 0.053}, "notes_on_the_results": {"warnings": ["ErSb has few states at its Fermi level, which its faces, strain or doping can therefore move, and it's calculated without spin–orbit coupling."]}, "run_times": ["structure search with the learned potential PET-MAD and D3 (22 atoms): 48 s on 16 vCPUs (AMD EPYC).", "r²SCAN+rVV10 potentials and edges of a bulk crystal in our DFT code (2 atoms): 4 s on 16 vCPUs (AMD EPYC).", "HSE06 band edges of a bulk crystal in our DFT code (2 atoms): 6 s on 16 vCPUs (AMD EPYC).", "r²SCAN+rVV10 relaxation of a slab in our DFT code, 3 runs (8 to 22 atoms): 19 to 46 s each on 16 vCPUs (Intel Xeon).", "r²SCAN+rVV10 single point of a slab in our DFT code, 3 runs (8 to 22 atoms): 17 to 209 s each on 16 vCPUs (AMD EPYC, Intel Xeon)."]}